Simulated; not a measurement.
{"formula": "Ba2LaBiO6", "space_group": "R-3", "property": "infrared spectrum", "method": {"name": "r²SCAN, from the harmonic vibrations at Γ and the Born charges", "program": "dft", "known_error": "In our tests of r²SCAN on 200 measured infrared and Raman lines of 41 crystals, half of the frequencies were within 1.6% and nine in ten within 7%, soft ones worst, but no intensity was compared with a measurement."}, "notes": ["By symmetry, the optical modes are 4Ag + 4Eg, seen in Raman spectra alone; and 5Au + 5Eu, seen in infrared spectra alone.", "Only a few kinds of bond are examined in naming a mode's motion, so it may also stretch others.", "The lines are at their harmonic, transverse frequencies. Stability away from Γ wasn't calculated. Intensities are areas, averaged over directions and for a mole of the formula as it's written. A relative one has the largest as 100, and is null where symmetry forbids the line. Brackets give the direction of the field that is absorbed. Only the main shares of the kinetic energy are given.", "The values leave out spin–orbit coupling.", "The remaining notes are on the crystal's structure and ground state.", "The gap in r²SCAN is typically 20 to 30% too narrow, by our tests."], "caution": "Some of these results are doubtful; see the notes after them.", "structure": {"cell": {"a": 6.264, "c": 15.058}, "sites": [["Ba", "6c", 0, 0, 0.2532], ["La", "3a", 0, 0, 0], ["Bi", "3b", 0, 0, 0.5], ["O", "18f", 0.0236, 0.4466, 0.2471]], "relaxed_in": "r²SCAN", "starting_structure": "a guess, made by putting other elements into another crystal's structure, and relaxing or resizing it with learned potentials"}, "values": {"infrared_active_lines": 10, "strongest_line_cm-1": 511, "its_intensity_km_per_mol": 2241, "total_intensity_km_per_mol": 8515, "highest_polar_longitudinal_frequency_cm-1": 614, "lines": [{"frequency_cm-1": 32, "symmetry": "Eg", "relative_intensity": null, "raman_active": true, "kinetic_energy": "O 79%, Ba 21%", "motion": "turns BiO₆ groups"}, {"frequency_cm-1": 72, "symmetry": "Au (∥ c)", "relative_intensity": 18, "raman_active": false, "kinetic_energy": "Ba 57%, O 24%, Bi 16%"}, {"frequency_cm-1": 75, "symmetry": "Ag", "relative_intensity": null, "raman_active": true, "kinetic_energy": "Ba 98%"}, {"frequency_cm-1": 104, "symmetry": "Eu (⊥ c)", "relative_intensity": 19, "raman_active": false, "kinetic_energy": "Ba 55%, Bi 20%, O 19%"}, {"frequency_cm-1": 117, "symmetry": "Eg", "relative_intensity": null, "raman_active": true, "kinetic_energy": "Ba 78%, O 22%"}, {"frequency_cm-1": 161, "symmetry": "Au (∥ c)", "relative_intensity": 18, "raman_active": false, "kinetic_energy": "La 71%, O 21%"}, {"frequency_cm-1": 167, "symmetry": "Eu (⊥ c)", "relative_intensity": 36, "raman_active": false, "kinetic_energy": "La 59%, O 34%"}, {"frequency_cm-1": 186, "symmetry": "Eu (⊥ c)", "relative_intensity": 6, "raman_active": false, "kinetic_energy": "O 70%, Bi 16%", "motion": "bends BiO₆ groups"}, {"frequency_cm-1": 200, "symmetry": "Ag", "relative_intensity": null, "raman_active": true, "kinetic_energy": "O 100%", "motion": "turns BiO₆ groups"}, {"frequency_cm-1": 237, "symmetry": "Au (∥ c)", "relative_intensity": 28, "raman_active": false, "kinetic_energy": "O 47%, Bi 47%", "motion": "bends BiO₆ groups"}, {"frequency_cm-1": 264, "symmetry": "Au (∥ c)", "relative_intensity": 2, "raman_active": false, "kinetic_energy": "O 98%", "motion": "bends BiO₆ groups"}, {"frequency_cm-1": 264, "symmetry": "Eu (⊥ c)", "relative_intensity": 98, "raman_active": false, "kinetic_energy": "O 68%, Bi 28%", "motion": "bends BiO₆ groups"}, {"frequency_cm-1": 304, "symmetry": "Ag", "relative_intensity": null, "raman_active": true, "kinetic_energy": "O 98%", "motion": "bends BiO₆ groups"}, {"frequency_cm-1": 329, "symmetry": "Eg", "relative_intensity": null, "raman_active": true, "kinetic_energy": "O 100%", "motion": "bends BiO₆ groups"}, {"frequency_cm-1": 480, "symmetry": "Eg", "relative_intensity": null, "raman_active": true, "kinetic_energy": "O 100%", "motion": "stretches Bi–O antisymmetrically"}, {"frequency_cm-1": 501, "symmetry": "Au (∥ c)", "relative_intensity": 54, "raman_active": false, "kinetic_energy": "O 96%", "motion": "stretches Bi–O antisymmetrically"}, {"frequency_cm-1": 511, "symmetry": "Eu (⊥ c)", "relative_intensity": 100, "raman_active": false, "kinetic_energy": "O 96%", "motion": "stretches Bi–O antisymmetrically"}, {"frequency_cm-1": 648, "symmetry": "Ag", "relative_intensity": null, "raman_active": true, "kinetic_energy": "O 100%", "motion": "stretches Bi–O symmetrically"}]}, "ground_state": {"method": "r²SCAN", "program": "dft", "energy_above_hull_meV_per_atom": 0, "magnetic_order": "none"}, "notes_on_the_results": {"notes": ["The second strongest line, at 264 cm⁻¹, is 98% as strong as the strongest, so a small error could make them change places.", "The Born charges, as means over directions and each element's atoms, are 2.67 for Ba, 4.59 for La, 4.99 for Bi and −2.48 for O. A line's dipole needn't follow from the mean Born charges, since their principal values run from −3.56 to −1.85 for O."]}, "run_times": {"this_property": ["r²SCAN DFPT Γ-point phonons, permittivity and Born charges with their ground state (10 atoms, 98 k-points, further k-points of its own for the field's response): 44 s on 16 vCPUs (Intel Xeon)."]}}